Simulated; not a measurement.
{"formula": "Gd4Zr3O12", "space_group": "P-1", "property": "refractive index and optical absorption", "method": {"name": "r²SCAN by independent particles, moved to HSE06's gap, without excitons, local fields, phonons or spin–orbit coupling", "program": "dft", "known_error": "We have no test on magnets, and in our tests on 54 other crystals with direct gaps over 1.2 eV, it missed the refractive index measured below the gap by 3% on average."}, "notes": ["In a magnet one shift for all transitions is crude, and those within an ion's own shell, which colour many such crystals, are missing. r²SCAN misplaces the f levels of Gd, so the transitions from or to them are unreliable.", "The remaining notes are on the crystal's structure and ground state.", "The gap in r²SCAN is typically 20 to 30% too narrow, by our tests.", "r²SCAN can choose the wrong magnetic order, or give one to a crystal that really has none."], "caution": "The crystal's structure or ground state is in some doubt; see the notes after the results.", "values": {"refractive_index_at_long_wavelengths": 2.02, "electronic_permittivity": 4.06, "refractive_index_at_589_nm": 2.05, "refractive_index_at_589_nm_by_polarisation": {"at 41° from c": 2.03, "at 41° from a": 2.06, "at 36° from b": 2.07}, "birefringence_at_long_wavelengths": 0.041, "birefringence_at_589_nm": 0.044, "abbe_number": 43, "onset_of_direct_absorption_at_1_per_μm_eV": 5.92, "onset_above_band_gap_eV": 0.17, "onset_of_direct_absorption_at_10_per_μm_eV": 6.25, "direct_absorption_at_589_nm_per_μm": 0, "efficiency_of_an_ideal_solar_cell_0.5_μm_thick_by_direct_absorption_percent": 0.0}, "structure": {"cell": {"a": 6.37, "b": 6.435, "c": 6.637, "alpha": 99.89, "beta": 98.14, "gamma": 99.83}, "sites": [["Gd", "2i", 0.3004, 0.1345, 0.6091], ["Gd", "2i", 0.3849, 0.6998, 0.8666], ["Zr", "1a", 0, 0, 0], ["Zr", "2i", 0.1525, 0.601, 0.3321], ["O", "2i", 0.0152, 0.6806, 0.8765], ["O", "2i", 0.0785, 0.9068, 0.2992], ["O", "2i", 0.1688, 0.4316, 0.5743], ["O", "2i", 0.312, 0.0637, 0.9406], ["O", "2i", 0.4078, 0.8094, 0.5629], ["O", "2i", 0.4126, 0.5842, 0.1814]], "relaxed_in": "r²SCAN", "starting_structure": "a guess, made by putting other elements into another crystal's structure, and relaxing or resizing it with learned potentials"}, "ground_state": {"method": "r²SCAN", "program": "dft", "energy_above_hull_meV_per_atom": 0, "magnetic_order": "antiferromagnetic", "kind_of_order_is_decided_in_this_method": false}, "notes_on_the_results": {"notes": ["Every transition is moved up by 1.28 eV, which makes the least direct gap 5.78 eV, as in HSE06. The band gap in HSE06 is 5.74 eV, and without phonons nothing is absorbed between the two.", "The transition across r²SCAN's least direct gap is weak: its Kane energy 2|p|²/m is 0.03 eV, as a mean over polarisations. The first transition at that point whose mean Kane energy is 1 eV or more lies 0.95 eV higher.", "Some polarisation reaches 1 per μm at 5.88 eV, and at 5.96 eV all of them do, a spread of 0.08 eV.", "Up to 13 eV, the mean ε₂, smoothed, has a peak of 5.8 at 11.0 eV.", "The onsets share the error of HSE06's gap. In our tests on crystals other than halides to which it gave 4 to 6 eV, HSE06 missed 14 measured band gaps by 0.4 eV on average, nearly always too narrow, and 28 edges of absorption by as much, either way.", "The remaining notes are on the crystal's structure and ground state.", "Learned potentials relaxed some other structures of this formula and put them higher, and DFT didn't calculate them, so one may still be lower.", "The magnetic order is undecided, since the lowest states are too close to rank with confidence."]}, "run_times": {"this_property": ["HSE06 single point with band energies (38 atoms, 12 k-points, bands at 6 k-points, spin-polarised): 7.5 min on 32 vCPUs (AMD EPYC).", "r²SCAN single point with independent-particle optics, 2 runs (38 atoms, 84 k-points, spin-polarised): 3.9 min (1 k-point for the optics, 191 empty bands) and 41 min (238 empty bands) on 16 vCPUs (AMD EPYC).", "Together these used 16 vCPU-hours."]}}